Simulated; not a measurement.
{"formula": "LiCm(CN2)2", "space_group": "P2_1/m", "property": "altermagnetism and spin splitting", "method": {"name": "r²SCAN", "program": "dft", "known_error": "Its classing of a given order agreed with a second analysis for all 137 antiferromagnets in our tests, so it is as sure as the calculated order and structure."}, "notes": ["These values belong to the calculated collinear order, which may well not be the real one, and another order would have others.", "The values leave out spin–orbit coupling.", "The remaining notes are on the crystal's structure and ground state.", "Nearly all the compounds of Cm from which the hull is built are copies of like elements' compounds, so a missing competing phase is likelier than usual.", "The gap in r²SCAN is typically 20 to 30% too narrow, by our tests.", "With spin–orbit coupling a gap in r²SCAN is usually too narrow, so it needn't be nearer the real one than the gap without.", "r²SCAN can choose the wrong magnetic order, or give one to a crystal that really has none."], "values": {"is_altermagnet": false, "largest_spin_moment_within_a_sphere_μB": 6.55}, "structure": {"cell": {"a": 5.404, "b": 3.622, "c": 9.991, "beta": 100.88}, "sites": [["Li", "2e", 0.0852, 0.25, 0.3525], ["Cm", "2e", 0.5272, 0.25, 0.8084], ["C", "2e", 0.7136, 0.25, 0.4708], ["C", "2e", 0.9212, 0.25, 0.1088], ["N", "2e", 0.1471, 0.25, 0.1561], ["N", "2e", 0.6926, 0.25, 0.0666], ["N", "2e", 0.6955, 0.25, 0.3451], ["N", "2e", 0.745, 0.25, 0.5945]], "relaxed_in": "r²SCAN", "starting_structure": "a guess, made by putting other elements into another crystal's structure, with its cell estimated from like compounds, by learned potentials and a fit to DFT's volumes"}, "ground_state": {"method": "r²SCAN", "program": "dft", "energy_above_hull_meV_per_atom": 6, "magnetic_order": "antiferromagnetic"}, "notes_on_the_results": {"notes": ["In the calculated order, spins are opposed in all of the Cm–Cm pairs at 3.62 Å and in half at 4.30 Å. The real crystal's pattern can be another.", "It isn't an altermagnet, since a translation takes one spin's atoms to the other's, which makes the two spins' bands the same at every k-point. None of the orders that were searched is one."]}}